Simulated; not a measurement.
{"material": "Pm-3n Nb₃Ge(111) on R-3m YOF(0001)", "family": "metals on semiconductors and insulators", "design": {"substrate": "YOF", "film": "Nb3Ge", "fit": 1}, "method": "One abrupt interface between two stoichiometric slabs in vacuum, at 0 K, with the film strained to the substrate. Indices are on the axes of each space group's standard setting. Each crystal was relaxed beforehand in r²SCAN+rVV10 in VASP. The learned potential PET-MAD ranked its faces and endings, and with D3 chose the arrangement, and but for magnetic metals and some other magnets set the film's thinning and inner displacements and each slab's far face, which DFT holds as they are. r²SCAN+rVV10 in our DFT code (PAW, 480 eV, dipole correction) relaxed up to 6 Å on each side of the interface, and the same atoms of each slab alone, for up to three pairs of endings. The values are those of the pair with the highest work of separation less the cost of its two cuts, which is the potential's less what the bare slabs gain in DFT. Band edges are those of the unstrained bulk crystals in HSE06, plus any spin–orbit shift from r²SCAN in VASP, lined up by the atoms' potentials in each slab's middle, and followed to the interface along any field there.", "check_against_measurements": {"summary": "The barriers were compared with published measurements on 249 pairs, whatever face was measured and with a pair's two barriers related by its measured gap, and were 0.45 eV off for electrons and 0.53 for holes (root mean square), with the largest misses on wide gaps. Their differences between two substrates under one metal beat predicting none, though for electrons only narrowly without the gaps of over 5 eV, but those between two metals on one substrate didn't: they were 0.44 eV off against 0.38, though 70% of those measured at 0.2 eV or more had the right sign. The works were compared with those of 62 pairs, mostly from liquid drops on ceramics or glass and then raised by 28% (the median by which the solid metals' calculated surface energies exceed their liquids' measured surface tensions), and were 0.76 J/m² too high on average, most of all on nitrides, SiC and diamond, and their differences were worse than predicting none (1.04 against 0.54 J/m²). The dipole is unchecked. Where two metals' barriers were calculated to differ by 0.65 eV or more, the measured difference was typically a third of that, so a ranking of metals is the calculation's, and may not hold in real contacts. The 25 electron barriers that were calculated at 0.6 eV or less, with 1.5 eV or more for holes, were 0.5 eV too low on average. About a fifth of the library was added after this comparison: most of its magnets, ordered alloys and semimetals, every crystal of over 24 atoms, and those with Pr, Nd or a noble gas. Eleven electron barriers with those metals, seven of them Cr's, were then 0.77 eV off, or 0.43 without Cr on BN, which was 2.2 eV too low. Three more were stopped unfinished.", "properties": {"electron barrier": {"bar": "missed, with an error in a change of substrate of 0.63 eV, against a bar of 0.40 and 1.31 for predicting no change", "least_change_taken_as_resolved": "0.65 eV"}, "hole barrier": {"bar": "missed, with an error in a change of substrate of 0.80 eV, against a bar of 0.40 and 1.71 for predicting no change", "least_change_taken_as_resolved": "0.8 eV"}}, "failed": {"a barrier's change between two metals on one substrate": "an error of 0.44 eV, against a bar of 0.40 and 0.38 for predicting no change", "work of separation": "an error in a change of 1.04 J/m², against a bar of 0.45 and 0.54 for predicting no change"}}, "known_limit": "Against measurements of liquid metals on crystals with a gap, this method's works of separation did worse than predicting no change. They are those of ideal, clean faces, and can be many times the measured ones, above all on diamond, SiC and nitrides. Our DFT code often warns that a k-mesh, which is shifted off Γ, lacks the crystal's symmetry. For 107 bulk crystals with that warning, the HSE06 gaps were within 0.1 eV of VASP's. Its effect on the slabs is untested.", "warnings": ["Nothing tests whether the two crystals would react, or whether this interface could be grown. Other faces, endings or oxygen contents can give very different values."], "substrate": {"formula": "YOF", "space_group": "R-3m", "lattice_lengths_A": [3.786, 3.786, 18.832], "face": "(0001)", "cells_in_the_ending": 1, "outer_planes_before_relaxing": "F, Y at 1.0 Å, O at 1.6 Å", "hse06_gap_eV": 6.66, "r2scan_rvv10_gap_without_spin_orbit_coupling_eV": 5.47, "spin_orbit_coupling_included": true, "bare_ionisation_energy_eV": 7.53, "bare_electron_affinity_eV": 0.87}, "film": {"formula": "Nb3Ge", "space_group": "Pm-3n", "lattice_lengths_A": [5.134, 5.134, 5.134], "face": "(111)", "cells_in_the_ending": 1, "outer_planes_before_relaxing": "Nb₃, Ge at 0.7 Å, Nb₃ at 1.5 Å, Ge at 2.2 Å", "note": "The lattice lengths are the unstrained crystal's, and the bare levels the strained film's.", "bare_work_function_eV": 3.7}, "fit": "1 cell of Nb₃Ge(111) on 4 of YOF(0001), with [1-10] along [1-210], in 49.7 Å² and 104 atoms; the film is strained by +4.3% and +4.3% in the plane and −3.5% along its normal", "values": {"electron_barrier_eV": 2.01, "hole_barrier_eV": 4.65, "work_of_separation_J_per_m2": 0.98, "shortest_distance_across_A": 2.21, "interface_dipole_eV": 0.81}, "standard_errors": {}, "definitions": {"electron_barrier_eV": "The substrate's conduction edge less the Fermi level.", "hole_barrier_eV": "The Fermi level less the substrate's valence edge.", "work_of_separation_J_per_m2": "The energy to part the interface into two relaxed slabs, with the film still strained.", "shortest_distance_across_A": "The shortest distance between an atom of the substrate and one of the film.", "interface_dipole_eV": "How far joining raises the film's levels against the substrate's, from where a common vacuum level puts them."}, "search": ["the learned potential PET-MAD, with D3's dispersion, relaxed 32 placings of 2 pairs of endings, and has a work of separation of 1.26 J/m² for this one", "YOF ends, before relaxing and in one cell of its face, in F, Y at 1.0 Å, O at 1.6 Å", "Nb₃Ge ends, before relaxing and in one cell of its face, in Nb₃, Ge at 0.7 Å, Nb₃ at 1.5 Å, Ge at 2.2 Å"], "other_endings": ["in the same DFT with Nb₃Ge ending in Ge, Nb₃ at 0.7 Å, Ge at 1.5 Å, Nb₃ at 2.2 Å, which ranks 0.11 J/m² behind: electron barrier 3.18 eV, hole barrier 3.48 eV, dipole +0.05 eV and work of separation 0.89 J/m² (its joined cell's furthest atom, of F, moved 2.09 Å; less sure, for a rearranged joined cell)"], "bonding": "shortest distance across 2.21 Å (Nb–F, the film's atom first); contacts within 1.17 times their covalent radii and 0.7 Å of both atoms' shortest: Nb–F 6.0 per nm² at 2.21 Å", "structure": {"cell_A": [[7.572, 0.0, 0.0], [-3.786, 6.558, 0.0], [0.0, 0.0, 43.2]], "symbols": "F Y O O Y F F Y O O Y F F Y O O Y F F Y O O Y F F Y O O Y F F Y O O Y F F Y O O Y F F Y O O Y F F Y O O Y F F Y O O Y F F Y O O Y F F Y O O Y F Ge Nb Nb Nb Ge Nb Nb Nb Ge Nb Nb Nb Ge Nb Nb Nb Ge Nb Nb Nb Ge Nb Nb Nb Ge Nb Nb Nb Ge Nb Nb Nb", "substrate_atoms": 72, "positions_from_the_learned_potential_A": [[1.9, 1.1, 6.59], [0.0, 2.19, 7.65], [0.0, 0.0, 8.22], [0.0, 2.19, 9.91], [5.68, 3.28, 10.47], [1.89, 1.09, 11.53], [1.89, 3.28, 12.89], [1.89, 1.09, 13.93], [0.0, 2.19, 14.49], [1.89, 1.09, 16.2], [0.0, 2.19, 16.76], [0.0, 0.0, 17.81], [-0.01, 2.19, 19.22], [5.68, 3.28, 20.22], [1.89, 1.09, 20.78], [1.88, 3.25, 22.5], [1.89, 1.09, 23.0], [-0.03, 2.03, 24.2], [0.0, 4.38, 6.59], [-1.89, 5.46, 7.65], [-1.89, 3.28, 8.22], [-1.89, 5.47, 9.91], [7.57, 0.0, 10.47], [0.0, 4.37, 11.53], [-0.0, 6.56, 12.89], [0.0, 4.37, 13.93], [-1.89, 5.46, 14.49], [-0.0, 4.37, 16.2], [-1.89, 5.46, 16.76], [-1.89, 3.28, 17.81], [-1.9, 5.46, 19.22], [7.57, 0.0, 20.19], [0.0, 4.38, 20.8], [3.77, 0.03, 22.5], [0.03, 4.39, 23.02], [-1.75, 5.51, 24.21], [5.68, 1.1, 6.59], [3.79, 2.19, 7.65], [3.79, 0.0, 8.22], [3.79, 2.19, 9.91], [1.89, 3.28, 10.47], [5.68, 1.09, 11.53], [5.68, 3.28, 12.89], [5.68, 1.09, 13.93], [3.79, 2.19, 14.49], [5.68, 1.09, 16.2], [3.79, 2.19, 16.76], [3.79, 0.0, 17.81], [3.79, 2.19, 19.22], [1.89, 3.28, 20.19], [5.68, 1.09, 20.8], [5.68, 3.28, 22.55], [5.67, 1.06, 23.02], [3.67, 2.28, 24.21], [3.79, 4.38, 6.59], [1.89, 5.46, 7.65], [1.89, 3.28, 8.22], [1.89, 5.47, 9.91], [3.79, 0.0, 10.47], [3.79, 4.37, 11.53], [3.79, 6.56, 12.89], [3.79, 4.37, 13.93], [1.89, 5.46, 14.49], [3.79, 4.37, 16.2], [1.89, 5.46, 16.76], [1.89, 3.28, 17.81], [1.89, 5.47, 19.21], [3.78, 0.0, 20.19], [3.77, 4.37, 20.8], [-3.76, 6.56, 22.5], [3.76, 4.4, 23.02], [1.89, 5.47, 24.03], [-1.87, 3.27, 36.61], [4.64, 0.42, 35.99], [1.11, 3.76, 35.99], [3.78, 5.61, 35.99], [1.92, 1.08, 35.23], [6.59, 1.54, 34.74], [-0.82, 4.9, 34.74], [3.76, 3.35, 34.74], [1.91, 5.45, 33.9], [0.92, 2.78, 33.31], [-2.85, 5.93, 33.31], [3.88, 1.08, 33.3], [-1.88, 3.26, 32.56], [2.9, 3.79, 31.84], [6.64, 0.58, 31.83], [-0.02, 5.42, 31.84], [1.91, 1.08, 31.12], [4.73, 4.93, 30.41], [4.74, 1.59, 30.4], [0.05, 3.27, 30.4], [1.9, 5.45, 29.73], [-0.89, 5.98, 28.94], [2.85, 2.76, 28.96], [-0.02, 1.04, 28.95], [-1.88, 3.27, 28.42], [4.91, 0.63, 27.52], [0.81, 3.89, 27.52], [3.8, 5.27, 27.52], [1.91, 1.1, 26.99], [-0.67, 2.1, 26.25], [-1.48, 4.91, 26.25], [4.07, 2.81, 26.25]], "relaxed_positions_A": [[1.9, 1.1, 6.59], [0.0, 2.19, 7.65], [0.0, 0.0, 8.22], [0.0, 2.19, 9.91], [5.68, 3.28, 10.47], [1.89, 1.09, 11.53], [1.89, 3.28, 12.89], [1.89, 1.09, 13.93], [0.0, 2.19, 14.49], [1.89, 1.09, 16.2], [0.0, 2.19, 16.76], [0.0, 0.0, 17.81], [-0.01, 2.19, 19.17], [5.68, 3.28, 20.24], [1.89, 1.09, 20.76], [1.88, 3.25, 22.47], [1.89, 1.09, 23.04], [-0.02, 2.04, 24.12], [0.0, 4.38, 6.59], [-1.89, 5.46, 7.65], [-1.89, 3.28, 8.22], [-1.89, 5.47, 9.91], [7.57, 0.0, 10.47], [0.0, 4.37, 11.53], [0.0, 6.56, 12.89], [0.0, 4.37, 13.93], [-1.89, 5.46, 14.49], [0.0, 4.37, 16.2], [-1.89, 5.46, 16.76], [-1.89, 3.28, 17.81], [-1.89, 5.46, 19.17], [7.58, -0.0, 20.21], [0.01, 4.38, 20.78], [3.77, 0.03, 22.47], [0.04, 4.38, 23.04], [-1.76, 5.51, 24.12], [5.68, 1.1, 6.59], [3.79, 2.19, 7.65], [3.79, 0.0, 8.22], [3.79, 2.19, 9.91], [1.89, 3.28, 10.47], [5.68, 1.09, 11.53], [5.68, 3.28, 12.89], [5.68, 1.09, 13.93], [3.79, 2.19, 14.49], [5.68, 1.09, 16.2], [3.79, 2.19, 16.76], [3.79, 0.0, 17.81], [3.79, 2.19, 19.17], [1.89, 3.27, 20.21], [5.68, 1.08, 20.78], [5.68, 3.28, 22.49], [5.67, 1.06, 23.04], [3.68, 2.27, 24.12], [3.79, 4.38, 6.59], [1.89, 5.46, 7.65], [1.89, 3.28, 8.22], [1.89, 5.47, 9.91], [3.79, 0.0, 10.47], [3.79, 4.37, 11.53], [3.79, 6.56, 12.89], [3.79, 4.37, 13.93], [1.89, 5.46, 14.49], [3.79, 4.37, 16.2], [1.89, 5.46, 16.76], [1.89, 3.28, 17.81], [1.89, 5.46, 19.16], [3.78, 0.0, 20.21], [3.78, 4.37, 20.78], [-3.75, 6.56, 22.47], [3.77, 4.4, 23.04], [1.89, 5.46, 23.92], [-1.88, 3.29, 36.58], [4.63, 0.43, 35.96], [1.1, 3.78, 35.96], [3.77, 5.63, 35.96], [1.91, 1.09, 35.2], [6.58, 1.56, 34.71], [-0.83, 4.91, 34.71], [3.75, 3.37, 34.71], [1.91, 5.46, 33.86], [0.91, 2.79, 33.27], [-2.86, 5.94, 33.27], [3.87, 1.1, 33.27], [-1.88, 3.28, 32.53], [2.89, 3.8, 31.8], [6.63, 0.59, 31.8], [-0.03, 5.44, 31.8], [1.9, 1.09, 31.09], [4.72, 4.98, 30.38], [4.69, 1.59, 30.37], [0.07, 3.26, 30.37], [1.9, 5.46, 29.72], [-0.88, 5.97, 28.91], [2.85, 2.8, 28.91], [-0.06, 1.06, 28.91], [-1.88, 3.28, 28.43], [4.96, 0.66, 27.56], [0.75, 3.95, 27.55], [3.79, 5.22, 27.56], [1.9, 1.09, 26.94], [-0.7, 2.12, 26.22], [-1.48, 4.89, 26.22], [4.08, 2.82, 26.22]], "largest_force_eV_per_A": 0.019}, "run_times": ["structure search with the learned potential PET-MAD and D3 (104 atoms): 181 s on 16 vCPUs (AMD EPYC).", "r²SCAN+rVV10 potentials and edges of a bulk crystal in our DFT code (6 atoms): 11 s on 16 vCPUs (AMD EPYC).", "HSE06 band edges of a bulk crystal in our DFT code (6 atoms): 9 s on 16 vCPUs (AMD EPYC).", "r²SCAN+rVV10 relaxation of a slab in our DFT code, 5 runs (32 to 104 atoms): 42 to 1,530 s each on 16 vCPUs (AMD EPYC, Intel Xeon).", "r²SCAN+rVV10 single point of a slab in our DFT code, 5 runs (32 to 104 atoms): 51 to 254 s each on 16 vCPUs (AMD EPYC, Intel Xeon)."]}